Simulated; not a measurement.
{"formula": "CaNbF7", "space_group": "P2_1/m", "property": "phonon spectrum", "method": {"name": "harmonic phonons by finite displacements in r²SCAN", "program": "The DFT code for the forces and phonopy 4.13 for the interpolation, with our own scripts for the force constants and sums", "known_error": "In our tests of r²SCAN on insulators without moments, the highest optical frequency at Γ, without any longitudinal shift, was typically 1.3% from the measured one (91 crystals) and the entropy at 298 K 1.2% (62), with nine in ten within about 6 and 4%, but one soft polar mode was 30% too low."}, "notes": ["The force constants are from frozen waves at 8 distinct wavevectors, on a superlattice that is at least 9 Å across.", "The LO–TO splitting is from Born charges and ε∞ found by perturbation theory with r²SCAN.", "The optical frequencies at Γ are without the shift of the longitudinal modes.", "On a superlattice under 10 Å across the displacements may be off by 5% or more, since it has few of the long waves on which they rest.", "The sums over the modes are given whether or not the crystal survives to each temperature, and leave out anharmonicity and thermal expansion.", "An instability between the calculated wavevectors could be missed, as could a weak one to a uniform strain.", "The Debye temperature is that of a Debye spectrum with the same mean frequency, and can lie far from the usual one, which rests on the sound waves.", "The dispersion's lines are in the reciprocal axes of the conventional cell, and run from Γ up to the wave that doubles the primitive cell. A point with * is interpolated, which is least sure for the lowest branches, and can make a real mode imaginary. At ζ = 0 the longitudinal modes have their shift for that direction. On a superlattice under 10 Å across, a low mode with * can be off by half or more, as one was in our test of HfVGe.", "Wavevectors q are in the reciprocal axes of the conventional cell.", "The remaining notes are on the crystal's structure and ground state.", "The gap of a halide in r²SCAN is typically 25 to 35% too narrow, by our tests."], "values": {"has_imaginary_modes": false, "highest_frequency_cm-1": 701, "optical_frequencies_at_gamma_cm-1": [64, 82, 98, 103, 104, 117, 117, 120, 133, 136, 146, 146, 147, 156, 163, 172, 181, 204, 208, 251, 272, 274, 279, 293, 302, 302, 307, 314, 320, 336, 337, 338, 344, 359, 379, 388, 390, 408, 438, 446, 459, 468, 492, 505, 533, 586, 586, 614, 617, 641, 652], "highest_longitudinal_frequency_at_gamma_cm-1": 701, "frequencies_at_zone_boundary_cm-1": {"q = (0, 1/2, 1/2)": [41, 41, 69, 69, 106, 106, 107, 107, 122, 122, 127, 127, 151, 151, 152, 152, 166, 166, 178, 178, 240, 240, 268, 268, 282, 282, 289, 289, 304, 304, 314, 314, 331, 331, 347, 347, 372, 372, 383, 383, 430, 430, 450, 450, 463, 463, 537, 537, 574, 574, 645, 645, 679, 679], "q = (0, 1/2, 0)": [46, 46, 71, 71, 92, 92, 109, 109, 127, 127, 130, 130, 142, 142, 147, 147, 169, 169, 175, 175, 209, 209, 267, 267, 277, 277, 293, 293, 314, 314, 320, 320, 334, 334, 349, 349, 374, 374, 382, 382, 431, 431, 452, 452, 474, 474, 524, 524, 588, 588, 646, 646, 667, 667], "q = (0, 0, 1/2)": [47, 57, 70, 75, 78, 92, 103, 116, 125, 127, 134, 140, 144, 150, 152, 154, 155, 160, 163, 167, 226, 229, 261, 277, 283, 286, 296, 300, 303, 307, 309, 309, 322, 333, 345, 354, 361, 377, 384, 385, 409, 441, 457, 458, 458, 465, 551, 566, 598, 603, 613, 644, 652, 673], "q = (1/2, 0, 0)": [48, 66, 76, 91, 105, 106, 109, 123, 125, 140, 142, 153, 158, 158, 163, 163, 175, 178, 186, 192, 213, 224, 227, 268, 284, 286, 286, 295, 312, 315, 321, 324, 327, 330, 346, 351, 352, 379, 387, 388, 403, 429, 462, 470, 483, 503, 518, 528, 579, 587, 589, 637, 649, 681], "q = (1/2, 1/2, 1/2)": [48, 48, 69, 69, 96, 96, 118, 118, 125, 125, 138, 138, 154, 154, 162, 162, 170, 170, 182, 182, 208, 208, 250, 250, 284, 284, 301, 301, 309, 309, 324, 324, 335, 335, 350, 350, 359, 359, 388, 388, 417, 417, 459, 459, 495, 495, 536, 536, 587, 587, 632, 632, 643, 643], "q = (1/2, 1/2, 0)": [65, 65, 80, 80, 108, 108, 112, 112, 140, 140, 148, 148, 150, 150, 158, 158, 172, 172, 184, 184, 210, 210, 244, 244, 286, 286, 302, 302, 316, 316, 324, 324, 329, 329, 340, 340, 364, 364, 383, 383, 418, 418, 470, 470, 489, 489, 522, 522, 591, 591, 636, 636, 644, 644], "q = (1/2, 0, 1/2)": [71, 73, 74, 83, 88, 95, 99, 109, 121, 125, 143, 146, 153, 160, 162, 169, 174, 178, 178, 187, 206, 209, 239, 272, 285, 287, 294, 300, 305, 314, 320, 323, 335, 337, 347, 358, 358, 371, 377, 383, 401, 428, 454, 470, 471, 514, 541, 552, 583, 584, 602, 638, 647, 651]}, "dispersion_cm-1": {"(ζ, 0, 0)": {"ζ = 0": [0, 0, 0, 64, 82, 98, 103, 105, 117, 117, 121, 133, 136, 146, 147, 156, 163, 172, 177, 188, 208, 247, 251, 272, 274, 279, 302, 302, 307, 307, 314, 320, 336, 337, 339, 357, 359, 382, 388, 390, 408, 438, 446, 459, 468, 494, 533, 547, 585, 586, 617, 638, 652, 690], "ζ = 1/4*": [29, 55, 67, 77, 98, 103, 107, 115, 116, 118, 134, 144, 149, 149, 156, 157, 172, 176, 178, 189, 208, 236, 241, 270, 279, 281, 294, 299, 307, 314, 320, 326, 329, 338, 341, 351, 357, 379, 389, 389, 405, 431, 455, 464, 476, 493, 529, 544, 582, 582, 604, 638, 651, 686], "ζ = 1/2": [48, 66, 76, 91, 105, 106, 109, 123, 125, 140, 142, 153, 158, 158, 163, 163, 175, 178, 186, 192, 213, 224, 227, 268, 284, 286, 286, 295, 312, 315, 321, 324, 327, 330, 346, 351, 352, 379, 387, 388, 403, 429, 462, 470, 483, 503, 518, 528, 579, 587, 589, 637, 649, 681]}, "(0, ζ, 0)": {"ζ = 0": [0, 0, 0, 64, 82, 98, 104, 105, 117, 120, 133, 136, 136, 146, 146, 147, 162, 172, 181, 204, 208, 216, 251, 272, 274, 293, 296, 302, 304, 310, 313, 320, 336, 338, 344, 352, 359, 379, 388, 390, 420, 438, 446, 459, 468, 492, 505, 533, 586, 614, 617, 641, 652, 687], "ζ = 1/4*": [24, 38, 52, 72, 78, 93, 108, 112, 119, 119, 133, 136, 140, 143, 146, 153, 161, 165, 178, 197, 205, 214, 255, 271, 274, 291, 292, 295, 306, 314, 315, 327, 328, 337, 349, 350, 364, 379, 385, 388, 424, 436, 448, 456, 468, 485, 512, 531, 586, 597, 640, 645, 650, 682], "ζ = 1/2": [46, 46, 71, 71, 92, 92, 109, 109, 127, 127, 130, 130, 142, 142, 147, 147, 169, 169, 175, 175, 209, 209, 267, 267, 277, 277, 293, 293, 314, 314, 320, 320, 334, 334, 349, 349, 374, 374, 382, 382, 431, 431, 452, 452, 474, 474, 524, 524, 588, 588, 646, 646, 667, 667]}, "(0, 0, ζ)": {"ζ = 0": [0, 0, 0, 64, 82, 98, 103, 105, 117, 117, 123, 133, 136, 146, 147, 152, 156, 163, 172, 182, 208, 251, 270, 272, 274, 279, 302, 302, 303, 307, 316, 320, 336, 337, 340, 353, 359, 379, 388, 390, 408, 438, 446, 459, 468, 494, 533, 573, 585, 586, 617, 639, 652, 679], "ζ = 1/4*": [31, 39, 62, 67, 82, 83, 109, 109, 124, 125, 129, 133, 141, 143, 152, 153, 155, 162, 169, 172, 211, 255, 255, 275, 275, 287, 297, 302, 304, 305, 313, 320, 322, 338, 348, 348, 361, 378, 386, 387, 408, 437, 452, 458, 465, 475, 545, 569, 590, 601, 612, 641, 652, 676], "ζ = 1/2": [47, 57, 70, 75, 78, 92, 103, 116, 125, 127, 134, 140, 144, 150, 152, 154, 155, 160, 163, 167, 226, 229, 261, 277, 283, 286, 296, 300, 303, 307, 309, 309, 322, 333, 345, 354, 361, 377, 384, 385, 409, 441, 457, 458, 458, 465, 551, 566, 598, 603, 613, 644, 652, 673]}}, "density_of_states": {"bin_width_cm-1": 40, "percent_of_modes": [1, 6, 8, 14, 8, 4, 5, 12, 11, 6, 4, 6, 2, 3, 4, 2, 5, 0]}, "mean_frequency_cm-1": 302, "mean_frequency_by_element_cm-1": {"Ca": 173, "Nb": 294, "F": 321}, "debye_temperature_of_the_mean_frequency_K": 579, "widest_gap_cm-1": 11, "branch_groups": [{"branches": 40, "range_cm-1": [0, 390], "kinetic_energy_percent": {"F": 74, "Ca": 15, "Nb": 11}}, {"branches": 14, "range_cm-1": [401, 701], "kinetic_energy_percent": {"F": 88, "Nb": 12}}], "zero_point_energy_meV_per_atom": 56.1, "vibrational_free_energy_meV_per_atom": {"50 K": 56, "100 K": 54, "200 K": 42, "298 K": 22, "600 K": -76, "1000 K": -264}, "vibrational_entropy_J_per_K_mol_atoms": {"50 K": 1.9, "100 K": 6.4, "200 K": 15.6, "298 K": 23.0, "600 K": 38.6, "1000 K": 50.9}, "isochoric_heat_capacity_J_per_K_mol_atoms": {"50 K": 3.9, "100 K": 9.5, "200 K": 16.9, "298 K": 20.4, "600 K": 23.6, "1000 K": 24.4}, "isochoric_specific_heat_at_298_K_J_per_g_K": 0.69, "mean_on_site_force_constant_N_per_m": {"Ca": 84, "Nb": 699, "F": 147}, "rms_displacement_along_one_axis_at_298_K_Å": {"Ca": 0.108, "Nb": 0.085, "F": 0.125}, "rms_displacement_along_one_axis_at_0_K_Å": {"Ca": 0.054, "Nb": 0.035, "F": 0.065}, "rms_displacement_by_axis_at_298_K_Å": {"Ca": {"a": 0.112, "b": 0.113, "c": 0.099}, "Nb": {"a": 0.081, "b": 0.092, "c": 0.081}, "F": {"a": 0.12, "b": 0.133, "c": 0.121}}}, "structure": {"cell": {"a": 4.757, "b": 7.016, "c": 6.522, "beta": 94.76}, "sites": [["Ca", "2e", 0.0265, 0.25, 0.3246], ["Nb", "2e", 0.4765, 0.25, 0.7818], ["F", "2e", 0.1747, 0.25, 0.9569], ["F", "2e", 0.5998, 0.25, 0.4988], ["F", "2e", 0.6704, 0.25, 0.0606], ["F", "4f", 0.1923, 0.0744, 0.6323], ["F", "4f", 0.3131, 0.5181, 0.2162]], "relaxed_in": "r²SCAN", "starting_structure": "a guess, made by putting other elements into another crystal's structure, and relaxing or resizing it with learned potentials"}, "ground_state": {"method": "r²SCAN", "program": "dft", "energy_above_hull_meV_per_atom": 0, "magnetic_order": "none"}, "notes_on_the_results": {"notes": ["The zone's boundary is listed only where a wave doubles the cell. The softest mode there has 63% of its kinetic energy on F and 33% on Nb. F moves furthest."]}, "run_times": {"this_property": ["r²SCAN single point, 33 runs (18 atoms, 64 k-points): 16 to 23 s each on 4 vCPUs (AMD EPYC), summing to 11 min.", "r²SCAN single point, 104 runs (36 atoms, 32 k-points): 9 to 20 s each on 16 vCPUs, summing to 26 min.", "r²SCAN DFPT permittivity and Born charges with their ground state (18 atoms, 48 k-points, further k-points of its own for the field's response): 13 s on 16 vCPUs (AMD EPYC).", "phonopy, phonon spectrum and thermal properties from given force constants (18 atoms): 5 s on 4 vCPUs (AMD EPYC).", "phonopy, phonon density of states from given force constants (18 atoms): 3 s on 4 vCPUs (AMD EPYC).", "phonopy, phonon dispersion from given force constants (18 atoms): 2 s on 4 vCPUs (AMD EPYC).", "Together these used 7.8 vCPU-hours."]}}